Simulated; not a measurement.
{"formula": "Li2BeGeO4", "space_group": "I-4", "property": "effective masses", "method": {"name": "r²SCAN without spin–orbit coupling or phonons, as the bare bands' conductivity masses, averaged over each edge's carriers at 300 K", "program": "The DFT code and BoltzTraP2 26.3.1", "known_error": "In our tests against HSE06 with spin–orbit coupling, r²SCAN's mean masses were 8% off for the electrons of 12 semiconductors and 13% off for the holes of nine, which were mostly too light."}, "notes": ["A carrier's mass is the harmonic mean over directions.", "The distance to the next band is the least at one k-point, among the states within 0.1 eV of the edge.", "The remaining notes are on the crystal's structure and ground state.", "The gap in r²SCAN is typically 20 to 30% too narrow, by our tests."], "caution": "The crystal's structure or ground state is in some doubt; see the notes after the results.", "values": {"electron_mass_mₑ": 0.54, "electron_masses_by_direction_mₑ": {"in the ab plane": 0.57, "along c": 0.49}, "electron_density_of_states_mass_mₑ": 0.53, "effective_density_of_conduction_states_at_300_K_per_cm3": 9.7e+18, "conduction_bottom_at": "Γ", "distance_to_the_next_conduction_band_eV": 1.96, "hole_mass_mₑ": 2.5, "hole_masses_by_direction_mₑ": {"in the ab plane": 2.7, "along c": 2.2}, "hole_density_of_states_mass_mₑ": 3.0, "effective_density_of_valence_states_at_300_K_per_cm3": 1.3e+20, "valence_top_at": "Γ", "distance_to_the_next_valence_band_eV": 0.08}, "structure": {"cell": {"a": 4.371, "c": 7.792}, "sites": [["Li", "2a", 0, 0, 0], ["Li", "2c", 0, 0.5, 0.25], ["Be", "2b", 0, 0, 0.5], ["Ge", "2d", 0, 0.5, 0.75], ["O", "8g", 0.2003, 0.2392, 0.6197]], "relaxed_in": "r²SCAN", "starting_structure": "a guess, made by putting other elements into a structure that a learned potential had relaxed, and scaling its cell"}, "ground_state": {"method": "r²SCAN", "program": "dft", "energy_above_hull_meV_per_atom": 18, "magnetic_order": "none"}, "notes_on_the_results": {"notes": ["The remaining notes are on the crystal's structure and ground state.", "The crystal lies 18 meV per atom above another structure of this formula, one from our own calculations in space group Pc."]}, "run_times": {"this_property": ["r²SCAN single point with band energies, 5 runs (8 atoms, 128 k-points): from 6 s (bands at 118 k-points) to 27 s (bands at 268 k-points) on 4 vCPUs (Intel Xeon), summing to 74 s.", "BoltzTraP2, band interpolation and Boltzmann transport (8 atoms, 5 bands, 655 irreducible k-points): 12 s on 4 vCPUs (Intel Xeon).", "Together these used 5.7 vCPU-minutes."]}}